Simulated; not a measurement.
{"series": "Clusters of 2 atoms on α-cristobalite SiO₂(101) with 4.9 Cl per nm²", "what_changes": "the metal", "about": "These values are gathered from the members' own records, and the series may have further members that aren't given here. A pair of members is compared in the methods that have both. The methods disagree on it if two put it in opposite orders, each by more than any stated margin, and it's otherwise too close to tell if one is within that margin. Signs are counted likewise. A percentage is null where the mean size is within the margin. Agreement between methods doesn't show that they're right.", "quantities": [{"quantity": "heaped less flat, for the whole cluster (positive if flat is lower), in eV", "methods_and_checks": ["Slab DFT in our DFT code, on the lowest flat and heaped clusters that a search with learned potentials and DFT found. Each semilocal method relaxed those, and any hybrid's or VASP's values are single points. A positive binding is a gain. One that breaks or much stretches a bond of the slab counts as reacted, and is used only where no other was found, or where most clusters react. A cluster is heaped if an atom sits on top of others, or stands over 1.2 Å above one and clearly further from the slab, so an upright one counts. Any other is called flat, and can be tilted, puckered or even three-dimensional. Either may be a saddle. This method missed our own marks against measurements. In r²SCAN+rVV10, dimers' binding on metals had a median error of 47% (0.09 eV; always guessing the measured median gives 34%), too strong in 6 of 14, with the right sign in 10 of 11 changes over 0.1 eV. Lone atoms' binding, nearly all on metals, had a median error of 26% (0.53 eV; always guessing the measured median gives 15%), too strong in 21 of 26, with the right sign in 48 of 62 changes over 0.1 eV. Whether the flat cluster of six is the lower gave the observed wetting in 50 of 59 pairs, and wrongly said 'wets' in 9 and 'does not wet' in 0, while guessing that metals alone are wetted gets 50. No nitride, silica or passivated face was among these. The search can miss a form's lowest cluster, and the slab, its mesh or a sheet's cell can be too small. A search of twice the effort from another seed, on 25 random pairs whose surface mostly stays intact, ended over 0.1 eV lower for 8 of 129 structures and as much higher for 1 (by at most 1.2 eV, or 11% of that one's binding against free atoms). It found 6 forms that the first hadn't, and missed 3. With a denser mesh (and a metal one layer thicker) or a wider sheet, the binding per atom of 12 clusters of four against free atoms moved by at most 0.09 eV (2%). Heaped less flat moved by at most 0.11 eV (10% of its mean size), but for one case whose new search missed the lowest heap, by 2.0 eV."], "members": [{"member": "Co", "note": "A reacted structure lies 2.2 eV lower in r²SCAN+rVV10. Its own record lists doubts.", "r²SCAN+rVV10": 0.16, "rev-vdW-DF2": -0.02, "HSE06+D3(BJ)": 0.17}, {"member": "Cu", "r²SCAN+rVV10": 0.42, "PBEsol": 0.37, "rev-vdW-DF2": 0.21, "HSE06+D3(BJ)": 0.24}, {"member": "Ir", "note": "A reacted structure lies 2.7 eV lower in r²SCAN+rVV10. Its own record lists doubts.", "r²SCAN+rVV10": 0.55, "HSE06+D3(BJ)": 0.52}, {"member": "Mo", "note": "A reacted structure lies 3.4 eV lower in r²SCAN+rVV10. Its own record lists doubts.", "r²SCAN+rVV10": 0.06, "PBEsol": 0.01, "rev-vdW-DF2": 0.04, "HSE06+D3(BJ)": 0.06}, {"member": "Ru", "note": "A reacted structure lies 2.4 eV lower in r²SCAN+rVV10. Its own record lists doubts.", "r²SCAN+rVV10": 0.29, "rev-vdW-DF2": 0.1, "HSE06+D3(BJ)": 0.26}, {"member": "W", "note": "A reacted structure lies 2.4 eV lower in r²SCAN+rVV10. Its own record lists doubts.", "r²SCAN+rVV10": 0.11, "rev-vdW-DF2": 0.06, "HSE06+D3(BJ)": 0.14}], "agreement": {"margin": 0.05, "all methods": {"on_each_member's_sign": {"agree": 4, "disagree": 0, "too_close_to_tell": 2}, "on_each_pair's_order": {"agree": 10, "disagree": 1, "too_close_to_tell": 4}}, "HSE06+D3(BJ) against r²SCAN+rVV10": {"on_each_member's_sign": {"agree": 6, "disagree": 0}, "on_each_pair's_order": {"agree": 12, "disagree": 0, "too_close_to_tell": 3}, "mean_difference": -0.0333, "mean_absolute_difference_as_percent_of_the_mean_size": 17.6, "mean_absolute_difference_in_changes_between_members_as_percent_of_their_mean_size": 34.2}, "rev-vdW-DF2 against r²SCAN+rVV10": {"on_each_member's_sign": {"agree": 3, "disagree": 0, "too_close_to_tell": 2}, "on_each_pair's_order": {"agree": 6, "disagree": 1, "too_close_to_tell": 3}, "mean_difference": -0.13, "mean_absolute_difference_as_percent_of_the_mean_size": 62.5, "mean_absolute_difference_in_changes_between_members_as_percent_of_their_mean_size": 57.8}, "PBEsol against r²SCAN+rVV10": {"on_each_member's_sign": {"agree": 1, "disagree": 0, "too_close_to_tell": 1}, "on_each_pair's_order": {"agree": 1, "disagree": 0}, "mean_difference": -0.05, "mean_absolute_difference_as_percent_of_the_mean_size": 20.8, "mean_absolute_difference_in_changes_between_members_as_percent_of_their_mean_size": 0.0}}}, {"quantity": "binding per atom, against lone adatoms, in eV", "methods_and_checks": ["Slab DFT in our DFT code, on the lowest flat and heaped clusters that a search with learned potentials and DFT found. Each semilocal method relaxed those, and any hybrid's or VASP's values are single points. A positive binding is a gain. One that breaks or much stretches a bond of the slab counts as reacted, and is used only where no other was found, or where most clusters react. A cluster is heaped if an atom sits on top of others, or stands over 1.2 Å above one and clearly further from the slab, so an upright one counts. Any other is called flat, and can be tilted, puckered or even three-dimensional. Either may be a saddle. This method missed our own marks against measurements. In r²SCAN+rVV10, dimers' binding on metals had a median error of 47% (0.09 eV; always guessing the measured median gives 34%), too strong in 6 of 14, with the right sign in 10 of 11 changes over 0.1 eV. Lone atoms' binding, nearly all on metals, had a median error of 26% (0.53 eV; always guessing the measured median gives 15%), too strong in 21 of 26, with the right sign in 48 of 62 changes over 0.1 eV. Whether the flat cluster of six is the lower gave the observed wetting in 50 of 59 pairs, and wrongly said 'wets' in 9 and 'does not wet' in 0, while guessing that metals alone are wetted gets 50. No nitride, silica or passivated face was among these. The search can miss a form's lowest cluster, and the slab, its mesh or a sheet's cell can be too small. A search of twice the effort from another seed, on 25 random pairs whose surface mostly stays intact, ended over 0.1 eV lower for 8 of 129 structures and as much higher for 1 (by at most 1.2 eV, or 11% of that one's binding against free atoms). It found 6 forms that the first hadn't, and missed 3. With a denser mesh (and a metal one layer thicker) or a wider sheet, the binding per atom of 12 clusters of four against free atoms moved by at most 0.09 eV (2%). Heaped less flat moved by at most 0.11 eV (10% of its mean size), but for one case whose new search missed the lowest heap, by 2.0 eV."], "members": [{"member": "Co", "note": "In r²SCAN+rVV10 the lone adatom has sunk into the surface, while 2 of the 2 atoms of the cluster that the energies use lie over 1.5 Å higher. So its bindings against lone adatoms include the cost of bringing those up, and don't say how atoms bind when they meet on top of the surface. A reacted structure lies 2.2 eV lower in r²SCAN+rVV10. Its own record lists doubts.", "r²SCAN+rVV10": 0.66, "rev-vdW-DF2": 0.56, "HSE06+D3(BJ)": 0.91}, {"member": "Cu", "r²SCAN+rVV10": 1.37, "PBEsol": 1.54, "rev-vdW-DF2": 1.26, "HSE06+D3(BJ)": 1.03}, {"member": "Ir", "note": "A reacted structure lies 2.7 eV lower in r²SCAN+rVV10. Its own record lists doubts.", "r²SCAN+rVV10": 1.13, "HSE06+D3(BJ)": 0.84}, {"member": "Mo", "note": "A reacted structure lies 3.4 eV lower in r²SCAN+rVV10. Its own record lists doubts.", "r²SCAN+rVV10": 1.26, "PBEsol": 2.32, "rev-vdW-DF2": 2.15, "HSE06+D3(BJ)": 1.1}, {"member": "Rh", "note": "A reacted structure lies 2.3 eV lower in r²SCAN+rVV10. Its own record lists doubts.", "r²SCAN+rVV10": 0.48, "PBEsol": 0.39, "rev-vdW-DF2": 0.55, "HSE06+D3(BJ)": 0.32}, {"member": "Ru", "note": "A reacted structure lies 2.4 eV lower in r²SCAN+rVV10. Its own record lists doubts.", "r²SCAN+rVV10": 0.88, "rev-vdW-DF2": 1.1, "HSE06+D3(BJ)": 0.62}, {"member": "W", "note": "A reacted structure lies 2.4 eV lower in r²SCAN+rVV10. Its own record lists doubts.", "r²SCAN+rVV10": 1.89, "rev-vdW-DF2": 2.59, "HSE06+D3(BJ)": 1.67}], "agreement": {"margin": 0.04, "all methods": {"on_each_member's_sign": {"agree": 7, "disagree": 0}, "on_each_pair's_order": {"agree": 17, "disagree": 3, "too_close_to_tell": 1}}, "HSE06+D3(BJ) against r²SCAN+rVV10": {"on_each_member's_sign": {"agree": 7, "disagree": 0}, "on_each_pair's_order": {"agree": 18, "disagree": 3}, "mean_difference": -0.169, "mean_absolute_difference_as_percent_of_the_mean_size": 21.9, "mean_absolute_difference_in_changes_between_members_as_percent_of_their_mean_size": 35.3}, "rev-vdW-DF2 against r²SCAN+rVV10": {"on_each_member's_sign": {"agree": 6, "disagree": 0}, "on_each_pair's_order": {"agree": 13, "disagree": 1, "too_close_to_tell": 1}, "mean_difference": 0.278, "mean_absolute_difference_as_percent_of_the_mean_size": 32.0, "mean_absolute_difference_in_changes_between_members_as_percent_of_their_mean_size": 79.0}, "PBEsol against r²SCAN+rVV10": {"on_each_member's_sign": {"agree": 3, "disagree": 0}, "on_each_pair's_order": {"agree": 2, "disagree": 1}, "mean_difference": 0.38, "mean_absolute_difference_as_percent_of_the_mean_size": 42.4, "mean_absolute_difference_in_changes_between_members_as_percent_of_their_mean_size": 129.2}}}, {"quantity": "energy per atom over the bulk metal, in eV", "methods_and_checks": ["Slab DFT in our DFT code, on the lowest flat and heaped clusters that a search with learned potentials and DFT found. Each semilocal method relaxed those, and any hybrid's or VASP's values are single points. A positive binding is a gain. One that breaks or much stretches a bond of the slab counts as reacted, and is used only where no other was found, or where most clusters react. A cluster is heaped if an atom sits on top of others, or stands over 1.2 Å above one and clearly further from the slab, so an upright one counts. Any other is called flat, and can be tilted, puckered or even three-dimensional. Either may be a saddle. This method missed our own marks against measurements. In r²SCAN+rVV10, dimers' binding on metals had a median error of 47% (0.09 eV; always guessing the measured median gives 34%), too strong in 6 of 14, with the right sign in 10 of 11 changes over 0.1 eV. Lone atoms' binding, nearly all on metals, had a median error of 26% (0.53 eV; always guessing the measured median gives 15%), too strong in 21 of 26, with the right sign in 48 of 62 changes over 0.1 eV. Whether the flat cluster of six is the lower gave the observed wetting in 50 of 59 pairs, and wrongly said 'wets' in 9 and 'does not wet' in 0, while guessing that metals alone are wetted gets 50. No nitride, silica or passivated face was among these. The search can miss a form's lowest cluster, and the slab, its mesh or a sheet's cell can be too small. A search of twice the effort from another seed, on 25 random pairs whose surface mostly stays intact, ended over 0.1 eV lower for 8 of 129 structures and as much higher for 1 (by at most 1.2 eV, or 11% of that one's binding against free atoms). It found 6 forms that the first hadn't, and missed 3. With a denser mesh (and a metal one layer thicker) or a wider sheet, the binding per atom of 12 clusters of four against free atoms moved by at most 0.09 eV (2%). Heaped less flat moved by at most 0.11 eV (10% of its mean size), but for one case whose new search missed the lowest heap, by 2.0 eV."], "members": [{"member": "Co", "note": "A reacted structure lies 2.2 eV lower in r²SCAN+rVV10. Its own record lists doubts.", "r²SCAN+rVV10": 3.47, "rev-vdW-DF2": 3.59}, {"member": "Cu", "r²SCAN+rVV10": 2.47, "PBEsol": 2.37, "rev-vdW-DF2": 2.15}, {"member": "Ir", "note": "A reacted structure lies 2.7 eV lower in r²SCAN+rVV10. Its own record lists doubts.", "r²SCAN+rVV10": 4.85}, {"member": "Mo", "note": "A reacted structure lies 3.4 eV lower in r²SCAN+rVV10. Its own record lists doubts.", "r²SCAN+rVV10": 4.49, "PBEsol": 4.7, "rev-vdW-DF2": 4.37}, {"member": "Rh", "note": "A reacted structure lies 2.3 eV lower in r²SCAN+rVV10. Its own record lists doubts.", "r²SCAN+rVV10": 3.87, "PBEsol": 4.03, "rev-vdW-DF2": 3.9}, {"member": "Ru", "note": "A reacted structure lies 2.4 eV lower in r²SCAN+rVV10. Its own record lists doubts.", "r²SCAN+rVV10": 4.88, "rev-vdW-DF2": 4.96}, {"member": "W", "note": "A reacted structure lies 2.4 eV lower in r²SCAN+rVV10. Its own record lists doubts.", "r²SCAN+rVV10": 6.13, "rev-vdW-DF2": 5.83}], "agreement": {"margin": 0.04, "all methods": {"on_each_member's_sign": {"agree": 6, "disagree": 0}, "on_each_pair's_order": {"agree": 15, "disagree": 0}}, "rev-vdW-DF2 against r²SCAN+rVV10": {"on_each_member's_sign": {"agree": 6, "disagree": 0}, "on_each_pair's_order": {"agree": 15, "disagree": 0}, "mean_difference": -0.085, "mean_absolute_difference_as_percent_of_the_mean_size": 3.8, "mean_absolute_difference_in_changes_between_members_as_percent_of_their_mean_size": 15.1}, "PBEsol against r²SCAN+rVV10": {"on_each_member's_sign": {"agree": 3, "disagree": 0}, "on_each_pair's_order": {"agree": 3, "disagree": 0}, "mean_difference": 0.09, "mean_absolute_difference_as_percent_of_the_mean_size": 4.3, "mean_absolute_difference_in_changes_between_members_as_percent_of_their_mean_size": 15.3}}}]}